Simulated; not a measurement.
{"formula": "KBiZn4O7", "space_group": "P6_3mc", "property": "band gap", "method": {"name": "HSE06, without phonons or spin–orbit coupling, but for the values that name the coupling", "program": "dft", "known_error": "In our tests on 31 oxides and halides of Zn, Cd, Ga, In, Ge, Sn or Sb, HSE06's gap was nearly always narrower than the measured one, by 0.55 eV on average."}, "notes": ["The change that spin–orbit coupling makes to the gap is from HSE06 made self-consistent with it."], "structure": {"cell": {"a": 6.246, "c": 10.159}, "sites": [["K", "2b", "1/3", "2/3", 0], ["Bi", "2b", "1/3", "2/3", 0.3742], ["Zn", "2a", 0, 0, 0.4322], ["Zn", "6c", 0.1706, 0.8294, 0.6863], ["O", "2a", 0, 0, 0.241], ["O", "6c", 0.1719, 0.8281, 0.4947], ["O", "6c", 0.4946, 0.5054, 0.2546]], "relaxed_in": "r²SCAN", "starting_structure": "a guess, made by putting other elements into another crystal's structure, and relaxing or resizing it with learned potentials"}, "values": {"band_gap_eV": 1.52, "gap_type": "direct", "valence_top_at": "Γ", "conduction_bottom_at": "Γ", "least_direct_gap_eV": 1.52, "band_gap_with_spin_orbit_eV": 1.55, "least_direct_gap_with_spin_orbit_eV": 1.55}, "ground_state": {"method": "r²SCAN", "program": "dft", "energy_above_hull_meV_per_atom": 0, "band_gap_eV": 0.45, "band_gap_with_spin_orbit_eV": 0.47, "magnetic_order": "none"}, "notes_on_the_results": {"notes": ["The coupling changes the ground state's gap by at most a third, and on average narrows its direct gaps by under a third of the least one, so the bands are taken not to be inverted by it."]}, "run_times": {"this_property": ["HSE06 single point with band energies, 3 runs (26 atoms): from 39 s (18 k-points, bands at 3 k-points) to 2.2 min (75 k-points, bands at 6 k-points) on 16 vCPUs (Intel Xeon), summing to 4.7 min.", "HSE06+SOC single point with band energies (26 atoms, 32 k-points, bands at 1 k-point): 5.7 min on 32 vCPUs (Intel Xeon).", "Together these used 4.3 vCPU-hours."]}}